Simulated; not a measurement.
{"property": "energy of a planar fault in a random alloy", "host": "Cu", "host_structure": "fcc", "alloy": "Cu(1−x)Zn(x) at x = 0.25", "fault": "midpoint of the slip by 1/6[1 1 -2] on (1 1 1)", "series": ["The midpoint of the slip by 1/6[1 1 -2] on (1 1 1) in fcc Cu(1−x)Zn(x)"], "definition": "The energy is the excess over the same cell before it slips, for each unit of area. The midpoint lies at or near the top of the slip's barrier. It's the mean over six planes, each slipped in turn, with no atoms changing places, and so with no segregation. The alloy is taken as random, in the host's structure, and needn't be stable so.", "method": "r²SCAN, with plane waves and PAW, in a leaning periodic cell of 72 atoms with no vacuum, and one fault in its 13 Å. The cell is a special quasirandom one of our own making, with as many guests in each plane, annealed so that their pairs, and the changes in those on slipping, are near a random alloy's. Its volume and atoms were relaxed. After each slip the atoms and the cell's height relaxed again, with each atomic plane's centre held sideways. The plane waves faded out smoothly about a cutoff of 450 eV, with Gaussian smearing of 0.2 eV, and energies are taken to zero width. It was relaxed on 3×3×2 k-points, and its energy is on 6×6×4. The DFT code's search for lower electronic states ran on each final structure, on the coarser mesh, and included magnetic ones. PBEsol and RPBE repeated every slip as single points on r²SCAN's structures, at 360 and 360 eV. The structures were scaled by 0.997 for PBEsol and 1.027 for RPBE, which brings the pure host to that functional's own volume. There is no spin–orbit coupling, and no vibration or temperature. r²SCAN took 3 such cells, from different seeds, and the energy is their mean. The other methods took the first alone, and add r²SCAN's change from that to the mean. The details below are the first's.", "known_errors": "The energy of slip hasn't been checked against measurements. Denser k-meshes moved three metallic alloys' energies by about 2 mJ/m² or less, which is up to a third of a small one. Six pure metals in this short cell were within 3 mJ/m² of their own records, which is 16% for Ag. Dilute cells from different seeds can be alike, and then understate the error. ", "fault_energy_mJ_per_m2": {"r2SCAN": 146, "PBEsol": 147, "RPBE": 119}, "agreement": "The methods agree on the sign. They span 28, or 20% of their mean size.", "by_cell_r2SCAN_mJ_per_m2": [145, 146, 146], "by_slip_mJ_per_m2": {"r2SCAN": [143, 149, 149, 129, 141, 160], "PBEsol": [145, 151, 151, 130, 143, 162], "RPBE": [116, 121, 122, 104, 115, 131]}, "standard_deviation_of_single_slips_r2SCAN_mJ_per_m2": 10.2, "at_the_fault_r2SCAN": {"on_the_coarser_mesh_mJ_per_m2": 169, "expansion_along_the_normal_ang": 0.05, "bonds_across_a_plane": {"Cu–Cu": {"count": 14.0, "mean_ang": 2.518}, "Cu–Zn": {"count": 10.7, "mean_ang": 2.579}, "Zn–Zn": {"count": 1.5, "mean_ang": 2.562}}}, "before_the_slip_r2SCAN": {"a_ang": 3.628, "a_over_the_host's": 1.0145, "bonds_in_the_cell": {"Cu–Cu": {"count": 242.0, "mean_ang": 2.558}, "Cu–Zn": {"count": 164.0, "mean_ang": 2.566}, "Zn–Zn": {"count": 26.0, "mean_ang": 2.628}}, "mean_bader_charges_e": {"Zn": 0.18, "Cu": -0.06}, "cell_ang": [[7.695, -4.443, 0.0], [0.0, 8.886, 0.0], [0.0, 0.0, 12.566]], "atoms_ang": ["Zn 1.235 0.738 1.087", "Zn 2.591 2.997 1.046", "Cu 3.852 0.760 1.041", "Cu 5.147 2.974 1.037", "Cu 6.414 0.748 1.022", "Cu -0.021 7.407 1.029", "Cu 1.293 5.179 1.036", "Cu 2.554 -1.498 1.046", "Cu 3.868 5.177 1.060", "Zn 5.168 -1.484 1.048", "Cu 6.408 -3.716 1.059", "Cu 0.006 2.975 1.058", "Cu 2.552 1.498 3.160", "Cu 3.854 3.725 3.160", "Zn 5.112 1.527 3.143", "Cu 6.411 3.735 3.142", "Zn 0.023 5.939 3.071", "Cu 1.260 -0.722 3.142", "Cu 2.581 5.907 3.126", "Zn 3.807 -0.739 3.138", "Cu 5.143 -2.972 3.147", "Cu 6.418 -0.742 3.140", "Cu -0.010 1.499 3.166", "Cu 1.298 3.693 3.140", "Cu -0.003 0.017 5.229", "Cu 1.311 2.207 5.226", "Cu 2.563 0.021 5.242", "Cu 3.848 2.235 5.248", "Cu 5.119 0.002 5.233", "Cu 6.409 2.239 5.231", "Zn 0.004 4.398 5.209", "Zn 1.297 6.690 5.228", "Cu 2.582 4.432 5.236", "Zn 3.899 -2.255 5.267", "Cu 5.144 4.425 5.244", "Cu 6.428 -2.245 5.233", "Cu 1.296 0.735 7.316", "Cu 2.581 2.988 7.315", "Cu 3.827 0.756 7.299", "Cu 5.107 2.981 7.337", "Zn 6.355 0.763 7.329", "Zn -0.008 7.454 7.367", "Cu 1.281 5.181 7.331", "Cu 2.568 -1.487 7.324", "Cu 3.847 5.171 7.346", "Cu 5.143 -1.497 7.333", "Cu 6.393 -3.712 7.332", "Zn 0.036 2.897 7.341", "Zn 2.546 1.545 9.393", "Cu 3.856 3.719 9.427", "Cu 5.123 1.499 9.434", "Cu 6.395 3.700 9.446", "Cu -0.010 5.926 9.424", "Cu 1.273 -0.735 9.429", "Cu 2.555 5.909 9.396", "Zn 3.843 -0.757 9.364", "Cu 5.138 -2.992 9.417", "Zn 6.441 -0.760 9.493", "Cu -0.013 1.447 9.438", "Cu 1.293 3.728 9.435", "Cu -0.021 -0.010 11.517", "Cu 1.264 2.234 11.519", "Zn 2.561 0.035 11.535", "Cu 3.864 2.240 11.514", "Cu 5.124 0.007 11.527", "Cu 6.387 2.210 11.515", "Cu -0.005 4.422 11.539", "Zn 1.226 6.624 11.509", "Cu 2.569 4.426 11.504", "Zn 3.873 -2.294 11.509", "Cu 5.146 4.416 11.521", "Cu 6.436 -2.256 11.538"]}, "run_times": ["r²SCAN relaxation of the perfect crystal, in the DFT code (1 atoms): 12 s on 8 vCPUs (AMD EPYC).", "r²SCAN relaxation and single point of the perfect alloy, in the DFT code, 3 runs (72 atoms): 664 to 1,043 s each on 16 vCPUs (AMD EPYC).", "r²SCAN relaxation and single point of the alloy, slipped on one plane, in the DFT code, 18 runs (72 atoms): 409 to 572 s each on 16 vCPUs (AMD EPYC).", "PBEsol search for the perfect crystal's volume, in the DFT code (1 atoms): 4 s on 8 vCPUs (AMD EPYC).", "PBEsol single points on r²SCAN's structures, in the DFT code, 7 runs (72 atoms): 167 to 258 s each on 16 vCPUs (AMD EPYC).", "RPBE search for the perfect crystal's volume, in the DFT code (1 atoms): 6 s on 8 vCPUs (AMD EPYC).", "RPBE single points on r²SCAN's structures, in the DFT code, 7 runs (72 atoms): 172 to 186 s each on 16 vCPUs (AMD EPYC)."]}